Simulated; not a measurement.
{"what": "One Cl atom of 5 eV hits bare TiN(100), along the normal, as an ion from a plasma would", "aimed_at": "point 1 of an evenly scattered sequence", "series": "Other records change one of the energy, the projectile, the angle, the aim and the surface.", "method": "Born–Oppenheimer dynamics on r²SCAN forces from plane-wave PAW DFT in VASP, at a cutoff of 400 eV, with the PAW files Ti_sv_GW, N_GW_new and Cl_h, the Γ point, Gaussian smearing of 0.2 eV and no dipole correction. Our script moved the atoms by velocity Verlet, with a varying time step. The slab was relaxed in r²SCAN, to forces of 0.03 eV/Å, and starts at rest, with no thermal or zero-point motion. The Cl arrives as a neutral atom with 5 eV far from the surface, and stands for an ion that has been neutralised on its way in. It starts 1.0 Å beyond a bond's length, without spin, which the metal would soon quench, and at the speed that gives the total energy of the spin-polarised atom far away. The atoms at the slab's back are on weak springs, with friction and a mass of at least 16 daltons, so that they take up the shock as a deep solid would. Atoms over 5.3 Å to the side of the first contact have a weaker friction, which takes up what would have spread sideways, unless the projectile has touched them or they're off their sites. Spin-polarised states are tried as atoms come loose, but only for H and for those with two or more unpaired electrons when free, and not always for fast ones, which can be taken out from 1 Å beyond a bond's length. If a trial's state is lower, and the atom or group that gains the moment is loose, that gets the difference back as motion, having been pulled back by too high a state. Otherwise the difference is lost. Whatever comes clear of the slab is taken out of the cell, and its energy is corrected for the rest of its way by calculating it and the slab apart. The run ends 60 fs after the last atom had 1 eV or was on its way out, or at a limit of time or steps. It goes on for up to 510 fs after the hardest collision while a halogen, or a projectile heavier than He, is driven in and most of the energy is potential, since it may then rebound. If a bond has changed, an atom other than H is over 2 Å from its place, or the slab has gained or lost an atom, it's then relaxed with its back held, which is a sudden quench. In the energy's account and the table of steps, what can't get away counts as it was when taken out.", "surface": "The slab was cut from the bulk crystal, with 4 atomic layers. The lowest 2 are held at the bulk's places. For this impact it was repeated sideways, to 2.5 times the area and thickened by 2.1 Å of its crystal. The cell is Ti₁₀₀N₁₀₀, over 178 Å², and 8.5 Å thick. Here only 40 atoms count as its back, and the rest are free.", "known_errors": "This is one trajectory, and no yield or mean. The first collision changes smoothly with the aim and the energy, but what leaves and what damage stays can change wholly with a shift of a few tenths of an Å, as a real surface's vibrations would bring. The surface is undamaged, where one under a plasma is soon disordered. The electrons stay in their ground state, so an ion's neutralisation energy and any heating of the electrons are left out. The usual cells' sizes and frictions were tested with the learned potential NEP89 and a ZBL repulsion, on 780 impacts of Ar at 25 to 75 eV on 13 surfaces, against cells of about 800 to 1,500 atoms, which for the amorphous ones were wider but no deeper. The projectile's fate was the same in 97%, and the energy that it kept differed by a mean 0.4% of the impact's. Where either cell lost an atom off its top, both lost as many in about 70%. The counts of broken bonds differed by 28% of their mean. This sort of impact hasn't been checked against measurements.", "doubts": ["Some of these results are doubtful; see the notes after them."], "depths": "Depths count down from the host's top, which is the highest atom of its own elements in the slab at rest, outside any loose molecule, and are negative above that. Bonds are judged by distance.", "first_atoms_near_the_line_of_flight_in_r²SCAN": [{"atom": "N", "depth_Å": 0.0, "off_the_line_by_Å": 1.08, "bonded_to": "5 Ti", "its_shortest_bond_Å": 2.12, "Bader_charge_e": -1.77}, {"atom": "Ti", "depth_Å": 0.18, "off_the_line_by_Å": 1.12, "bonded_to": "5 N", "its_shortest_bond_Å": 1.99, "Bader_charge_e": 1.83}, {"atom": "Ti", "depth_Å": 2.18, "off_the_line_by_Å": 1.08, "bonded_to": "6 N", "its_shortest_bond_Å": 2.11, "Bader_charge_e": 1.76}, {"atom": "N", "depth_Å": 2.16, "off_the_line_by_Å": 1.12, "bonded_to": "6 Ti", "its_shortest_bond_Å": 1.99, "Bader_charge_e": -1.83}], "outcome_in_r²SCAN": "The Cl is reflected, but lacks 2.24 eV along the normal to get away, and so would fall back and probably bond, which wasn't followed. Nothing else leaves within 249 fs. No bond is left broken or new.", "the_trajectory_in_r²SCAN": {"fs": 249, "steps": 104, "the_projectile's_greatest_depth_Å": -1.24, "its_closest_approaches_Å": {"N": 2.19, "Ti": 1.8}, "what_came_clear": [{"what": "Cl", "through": "the top", "clear_after_fs": 190, "lacks_along_the_normal_to_get_away_eV": 2.24, "kinetic_energy_sideways_eV": 1.04, "cost_of_the_rest_of_its_way_when_taken_out_eV": 2.35}], "greatest_kinetic_energy_of_one_of_the_slab's_atoms_eV": {"Ti": {"in_the_trajectory": 2.65, "from_a_head-on_collision_of_two_free_atoms": 4.89}, "N": {"in_the_trajectory": 0.54, "from_a_head-on_collision_of_two_free_atoms": 4.06}}, "where_the_energy_is_at_the_end_eV": {"the_motion_of_all_that_left": 1.14, "the_motion_of_all_that_stayed": 2.28, "potential_energy": -0.14, "taken_up_by_friction": 1.67, "lost_by_the_total's_error": 0.05}, "some_steps": {"columns": ["fs", "the projectile's depth, Å", "its kinetic energy, eV", "its nearest atom, Å", "the slab's kinetic energy, eV", "the potential energy, eV"], "rows": [[1.3, -3.22, 7.83, "N 3.39", 0.0, -2.83], [10.8, -2.58, 8.19, "N 2.84", 0.13, -3.32], [20.3, -1.96, 7.55, "Ti 2.33", 0.41, -2.97], [34.3, -1.29, 1.02, "Ti 1.80", 1.37, 2.63], [58.7, -1.58, 2.14, "Ti 2.41", 1.81, 1.03], [75.8, -2.12, 2.86, "Ti 2.67", 1.9, 0.21], [91.7, -2.63, 2.77, "Ti 2.94", 3.24, -1.1], [107.9, -3.09, 2.34, "Ti 3.22", 2.97, -0.51], [128.3, -3.54, 1.81, "Ti 3.57", 2.93, -0.12], [150.7, -3.91, 1.45, "Ti 3.91", 2.5, 0.44], [173.1, -4.18, 1.24, "Ti 4.25", 2.71, 0.24], [215.2, null, null, null, 2.18, 0.4]]}}, "the_hardest_collision": {"about": "The step with the greatest force on the projectile, before anything had left. Its potential energy counts from the slab at rest and the projectile far away, and is a single point in each method on r²SCAN's structures. ", "fs": 34.3, "depth_Å": -1.29, "nearest_atom": "Ti", "distance_Å": 1.8, "r²SCAN_force_eV_per_Å": 19.2, "the_projectile's_kinetic_energy_eV": 1.02, "potential_energy_eV": {"r²SCAN": 2.62, "r²SCAN+rVV10": 2.42, "PBEsol": 2.13, "RPBE": 3.43}, "the_methods'_spread": "1.30 eV, which is 26% of the impact's energy"}, "starting_structure": {"about": "36 atoms at and beneath the first contact, relaxed in r²SCAN. All places are in Cartesian Å, with x and y from the aim, and z from the host's top. The line of flight crosses x = y = 0 at z = 1.98.", "cell": [[12.673, 4.224, 0.0], [-4.224, 12.673, 0.0], [0.0, 0.0, 22.5]], "atoms": ["N -1.04 -0.31 0.00", "N 1.08 1.80 0.00", "N 1.08 -2.43 0.00", "N 3.19 -0.31 0.00", "N -3.15 1.80 0.00", "N -3.15 -2.43 0.00", "N -1.04 3.91 0.00", "N -1.04 -4.54 0.00", "Ti 1.08 -0.31 -0.18", "Ti -1.04 1.80 -0.18", "Ti -1.04 -2.43 -0.18", "Ti -3.15 -0.31 -0.18", "Ti 3.19 1.80 -0.18", "Ti 3.19 -2.43 -0.18", "Ti 1.08 3.91 -0.18", "Ti 1.08 -4.54 -0.18", "Ti -3.15 3.91 -0.18", "N 1.08 -0.31 -2.16", "N -1.04 1.80 -2.16", "N -1.04 -2.43 -2.16", "N -3.15 -0.31 -2.16", "N 3.19 1.80 -2.16", "N 3.19 -2.43 -2.16", "N 1.08 3.91 -2.16", "Ti -1.04 -0.31 -2.18", "Ti 1.08 1.80 -2.18", "Ti 1.08 -2.43 -2.18", "Ti 3.19 -0.31 -2.18", "Ti -3.15 1.80 -2.18", "Ti -3.15 -2.43 -2.18", "Ti -1.04 3.91 -2.18", "Ti 1.08 -0.31 -4.26", "Ti -1.04 1.80 -4.26", "Ti -1.04 -2.43 -4.26", "N -1.04 -0.31 -4.28", "N 1.08 1.80 -4.28"]}, "notes_on_the_results": {"doubts": ["The Cl that was too slow to get away was taken out all the same, so the slab afterwards lacks it."]}, "run_times": ["r²SCAN relaxation in VASP, 2 runs (200 atoms): 3,911 to 8,617 s each on 32 vCPUs (AMD EPYC).", "single points of a free atom or molecule in VASP, in several spin states (r²SCAN) (1 atoms): 28 s on 16 vCPUs (AMD EPYC).", "a leg of a r²SCAN trajectory in VASP, 3 runs (201 atoms): 5,582 to 12,417 s each on 32 vCPUs (AMD EPYC, Intel Xeon).", "single points in VASP (r²SCAN, r²SCAN+rVV10, PBEsol, RPBE), 2 runs (200 to 201 atoms): 1,758 to 2,329 s each on 32 vCPUs (AMD EPYC).", "single points of a free atom or molecule in VASP, in several spin states (r²SCAN, r²SCAN+rVV10, PBEsol, RPBE) (1 atoms): 68 s on 16 vCPUs (AMD EPYC).", "r²SCAN single point in VASP, with Bader's charges by critic2 (200 atoms): 1,158 s on 32 vCPUs (AMD EPYC)."]}